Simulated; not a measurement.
{"formula": "MgIn11", "space_group": "P4/mmm", "property": "plasma frequency and Fermi velocity", "method": {"name": "r²SCAN", "program": "The DFT code and BoltzTraP2 26.3.1", "known_error": "In our tests on 28 metals, its plasma frequencies missed the measured ones by 13% in the median and were mostly too high, most of all in the magnets Fe and FeSn, at 1.7 and 2.6 times the measured."}, "notes": ["BoltzTraP2 interpolated the bands from 3003 irreducible k-points. The sums over the Fermi surface are at 300 K, without spin–orbit coupling. The plasma frequency is Drude's, unscreened. All electrons are taken to have one mean free path λ, which isn't calculated. Correlations that make electrons heavier are left out."], "values": {"plasma_frequency_eV": 8.29, "rms_fermi_velocity_1e5_m_per_s": 12.9, "resistivity_times_mean_free_path_1e-16_ohm_m2": 9.59, "lowest_plasma_frequency_eV": 7.38, "highest_plasma_frequency_eV": 8.7, "resistivity_times_mean_free_path_along_best_axis_1e-16_ohm_m2": 8.76, "resistivity_times_mean_free_path_along_worst_axis_1e-16_ohm_m2": 11.8}, "structure": {"cell": {"a": 4.5, "c": 15.195}, "sites": [["Mg", "1a", 0, 0, 0], ["In", "1c", 0.5, 0.5, 0], ["In", "2e", 0, 0.5, 0.5], ["In", "2g", 0, 0, 0.3292], ["In", "2h", 0.5, 0.5, 0.327], ["In", "4i", 0, 0.5, 0.157]], "relaxed_in": "r²SCAN", "starting_structure": "a guess, made by putting other elements into another crystal's structure, and relaxing or resizing it with learned potentials"}, "ground_state": {"method": "r²SCAN", "program": "dft", "energy_above_hull_meV_per_atom": 22, "magnetic_order": "none"}, "notes_on_the_results": {"notes": ["The plasma frequency is 8.70 eV in the ab plane and 7.38 along c, with a root mean square of 8.29. On their own k-mesh, these sums have 0.40 states per eV and atom at the Fermi level.", "The resistivity times λ is 8.76 × 10⁻¹⁶ Ω m² in the ab plane and 11.8 along c, with a harmonic mean of 9.59."]}, "run_times": {"this_property": ["r²SCAN single point with band energies (12 atoms, 144 k-points, bands at 40 k-points): 21 s on 4 vCPUs (AMD EPYC).", "r²SCAN single point with band energies, 11 runs (12 atoms, 144 k-points): from 9 s (bands at 84 k-points) to 62 s (bands at 1,501 k-points) on 16 vCPUs (AMD EPYC), summing to 5.9 min.", "BoltzTraP2, band interpolation and Boltzmann transport, 6 runs (12 atoms): from 17 s (11 bands, 180 irreducible k-points) to 1.9 min (12 bands, 3,003 irreducible k-points) on 4 vCPUs (AMD EPYC), summing to 4.1 min.", "Together these used 1.9 vCPU-hours."]}}